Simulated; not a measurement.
{"title": "Ordered monolayers of R–COOH (R = undecyl) on bare rutile SnO₂(110)", "method": "Plane-wave PAW DFT in VASP 6.6.1, at 0 K with no vibrations. rev-vdW-DF2 relaxed the structures, and r²SCAN+rVV10, optB88-vdW and BEEF-vdW are single points on those. The three vdW-DFs use VASP's recommended PAW datasets at 500 eV, and r²SCAN+rVV10 harder ones at 600 eV. The single points have real-space projectors, a dipole correction and on a metal a finer mesh of k-points than the relaxations. Smearing is Gaussian, of 0.15 eV on a metal and otherwise 0.03, and energies are extrapolated to none. At each density, rigid molecules with extended chains were packed from random starts, the learned potential PET-MAD-S with D3 relaxed and varied the best of those, and DFT relaxed the lowest few. The free molecule is the lowest of up to four conformers, with its chain extended. A second search on the potential began from the lowest arrangements of the heads and their protons that it had found with ethyl tails.", "known_errors": "This kind of calculation missed our marks against measured monolayers, each of which was compared at its measured density, or else at the one with the lowest energy per molecule. For 33 layers the change of work function was off by 0.5 to 0.6 eV (69 to 87%, by the functional), mostly too negative, which is about as poor as guessing one value. Only 8 of those were measured from a clean face, and there rev-vdW-DF2 was off by 0.4 eV (56%). The tilts of 22 were off by 23° (109%), mostly too large. The thicknesses of 13 were off by 18%, and the densities of 18 by 19%, both mostly too small. The energies are unchecked. A second, harder search of 55 random layers found a packing over 0.1 eV lower for 3 of them, by up to 0.3 eV (16%). It moved their changes of work function, which depend strongly on the packing, by about 0.14 eV (12%) on average, and by up to 1.6 eV. Finer k-points moved 16 layers' energies by at most 0.02 eV (0.3% on average). The layer is a perfect crystal with at most three molecules in its cell, on a flat face. So small a cell can space the heads unevenly, which overstates a layer's crowding. A real layer has disordered chains, domains and pinholes, and may rebuild the face, as thiolates do on Cu, Ag and Au by binding adatoms. The search started from the stated form of the head, with acidic protons free to move, so another form may be lower. No barrier to forming the layer, or to its falling apart, was calculated. The energies leave out the entropy that a gas loses on binding, and any solvent, so they don't by themselves say which density forms. ", "face": {"name": "bare rutile SnO₂(110)", "made": "The slab was cut from the bulk crystal, with 4 trilayers, of which the lowest 2 are held. Its back is bare and relaxed. It keeps the lattice constants of r²SCAN+rVV10, and was relaxed again in each layer's own cell.", "caveat": "Binding on this face changes with the number of layers. On the bare slab, split water is bound about 0.1 eV (6%) more weakly than with five or six."}, "molecule": {"formula": "C₁₂H₂₄O₂", "smiles": "OC(=O)CCCCCCCCCCC", "R": "undecyl"}, "equation": "R–COOH → RCOO* + H*", "notation": "* marks what is on the face, and a negative energy is downhill from the clean face and the gas. The H* is on one of the face's anions. A tilt is from the face's normal, and the thickness runs from the clean face's highest atom to each molecule's highest, both other than H, and is averaged over the cell's molecules. The change of work function is that of the vacuum level over the face, against that under the slab. It leaves out band bending.", "layers": [{"molecules_per_nm²": 4.66, "area_per_molecule_Å²": 21.5, "molecules_in_the_cell": 2, "k_points": "3×3", "energy_of_the_equation_per_molecule_eV": {"rev-vdW-DF2": -2.66, "r²SCAN+rVV10": -2.87, "optB88-vdW": -3.12, "BEEF-vdW": -2.29}, "energy_per_area_in_rev-vdW-DF2_eV_per_nm²": -12.4, "change_of_work_function_eV": {"rev-vdW-DF2": -2.08, "r²SCAN+rVV10": -2.14, "optB88-vdW": -2.08, "BEEF-vdW": -2.0}, "tilt_of_each_tail_degrees": [34, 33], "thickness_Å": 14.2, "gauche_bonds_within_the_cell's_tails": 0, "each_molecule's_bonds_to_the_face_Å": ["none", "O–Sn 2.16, O–Sn 2.17"], "packings_relaxed_with_the_potential": 480, "DFT's_other_packings_above_it_eV_per_molecule": [0.03, 0.08, 0.28], "notes_on_the_results": {"doubts": ["Not every molecule has a bond to the face, going by distances.", "Protons moved as it relaxed. In each cell the molecules have given 1 to the face, where by the equation they give 2. The values are of the relaxed structure."]}}, {"molecules_per_nm²": 3.11, "area_per_molecule_Å²": 32.2, "molecules_in_the_cell": 2, "k_points": "2×3", "energy_of_the_equation_per_molecule_eV": {"rev-vdW-DF2": -3.1, "r²SCAN+rVV10": -3.42, "optB88-vdW": -3.57, "BEEF-vdW": -2.7}, "energy_per_area_in_rev-vdW-DF2_eV_per_nm²": -9.6, "change_of_work_function_eV": {"rev-vdW-DF2": -1.74, "r²SCAN+rVV10": -1.8, "optB88-vdW": -1.74, "BEEF-vdW": -1.67}, "tilt_of_each_tail_degrees": [56, 57], "thickness_Å": 9.8, "gauche_bonds_within_the_cell's_tails": 0, "each_molecule's_bonds_to_the_face_Å": ["O–Sn 2.13", "O–Sn 2.15, O–Sn 2.19"], "packings_relaxed_with_the_potential": 480, "DFT's_other_packings_above_it_eV_per_molecule": [0.03, 0.11]}, {"molecules_per_nm²": 2.33, "area_per_molecule_Å²": 42.9, "molecules_in_the_cell": 1, "k_points": "3×3", "energy_of_the_equation_per_molecule_eV": {"rev-vdW-DF2": -3.29, "r²SCAN+rVV10": -3.72, "optB88-vdW": -3.74, "BEEF-vdW": -2.91}, "energy_per_area_in_rev-vdW-DF2_eV_per_nm²": -7.7, "change_of_work_function_eV": {"rev-vdW-DF2": -1.98, "r²SCAN+rVV10": -2.05, "optB88-vdW": -1.97, "BEEF-vdW": -1.92}, "tilt_of_each_tail_degrees": [67], "thickness_Å": 7.4, "gauche_bonds_within_the_cell's_tails": 0, "each_molecule's_bonds_to_the_face_Å": ["O–Sn 2.15, O–Sn 2.20"], "packings_relaxed_with_the_potential": 240, "DFT's_other_packings_above_it_eV_per_molecule": [0.01, 0.05]}], "between_the_densities": {"molecules_per_nm²_with_the_lowest_energy_per_molecule": {"rev-vdW-DF2": 2.33, "r²SCAN+rVV10": 2.33, "optB88-vdW": 2.33, "BEEF-vdW": 2.33}, "one_density_is_within_0.05_eV_of_the_lowest_in_every_method": true, "energy_of_each_added_molecule_eV": {"from 2.33 to 3.11 per nm²": {"rev-vdW-DF2": -2.5, "r²SCAN+rVV10": -2.5, "optB88-vdW": -3.0, "BEEF-vdW": -2.1}, "from 3.11 to 4.66 per nm²": {"rev-vdW-DF2": -1.8, "r²SCAN+rVV10": -1.8, "optB88-vdW": -2.2, "BEEF-vdW": -1.5}}, "note": "An added molecule's energy is a small difference between two layers, which magnifies their errors several times."}, "structure_of_one_layer": {"molecules_per_nm²": 3.11, "cell_Å": [[-9.087, 1.833, 0.0], [1.224, -7.332, 0.0], [0.0, 0.0, 48.0]], "atoms_Å": ["O -4.55 0.92 1.00 held", "Sn -2.62 -1.83 2.57 held", "Sn -2.01 -5.50 2.16 held", "O -2.03 0.10 2.29 held", "O -3.22 -3.77 2.29 held", "O -4.55 0.92 3.62 held", "O -2.62 -1.83 4.56 held", "Sn -4.55 0.92 5.63 held", "Sn -3.93 -2.75 5.90 held", "O -2.76 -4.42 5.74 held", "O -1.26 -6.58 5.75 held", "O -2.62 -1.83 7.17 held", "O -4.56 0.94 7.77", "Sn -2.64 -1.82 9.24", "Sn -2.02 -5.49 9.10", "O -2.06 0.16 9.15", "O -3.20 -3.81 9.20", "O -4.54 0.88 10.43", "O -0.04 0.03 11.34", "Sn -4.54 0.94 12.50", "Sn -3.92 -2.68 12.69", "O -2.81 -4.39 12.39", "O -1.26 -6.54 12.49", "O -2.61 -1.84 13.96", "O -0.70 -4.58 1.00 held", "Sn -0.00 -0.00 2.57 held", "Sn 0.61 -3.67 2.16 held", "O -7.27 -3.56 2.29 held", "O -0.60 -1.94 2.29 held", "O -0.70 -4.58 3.62 held", "O -0.00 0.00 4.56 held", "Sn -0.70 -4.58 5.63 held", "Sn -1.31 -0.92 5.90 held", "O -0.14 -2.59 5.74 held", "O -7.72 -2.91 5.75 held", "O -0.00 -0.00 7.17 held", "O -0.71 -4.56 7.77", "Sn -0.02 0.01 9.26", "Sn 0.60 -3.65 9.10", "O -7.31 -3.51 9.19", "O -0.57 -1.97 9.21", "O -0.68 -4.59 10.44", "O -5.30 -3.54 11.33", "Sn -0.76 -4.55 12.52", "Sn -1.38 -0.92 12.66", "O -0.16 -2.59 12.51", "O -7.79 -2.88 12.77", "O 0.04 -0.05 14.01", "O -7.17 -0.92 1.00 held", "Sn -5.24 -3.67 2.57 held", "Sn -5.86 -0.00 2.16 held", "O -4.65 -1.73 2.29 held", "O -5.84 -5.60 2.29 held", "O -7.17 -0.92 3.62 held", "O -5.24 -3.67 4.56 held", "Sn -7.17 -0.92 5.63 held", "Sn -6.56 -4.58 5.90 held", "O -6.61 1.08 5.74 held", "O -5.10 -1.08 5.75 held", "O -5.24 -3.67 7.17 held", "O -7.19 -0.90 7.78", "Sn -5.25 -3.65 9.26", "Sn -5.86 0.01 9.09", "O -4.70 -1.68 9.14", "O -5.82 -5.64 9.24", "O -7.15 -0.93 10.46", "O -2.69 -1.76 11.26", "Sn -7.19 -0.88 12.52", "Sn -6.58 -4.54 12.61", "O -6.60 1.13 12.53", "O -5.15 -1.01 12.73", "O -5.27 -3.66 14.00", "O -7.48 -0.44 14.58", "C -6.96 -0.95 15.68", "O -6.24 -1.97 15.72", "C -7.34 -0.17 16.91", "C -8.85 -0.30 17.21", "C -9.35 0.73 18.22", "C -10.84 0.58 18.51", "C -11.36 1.57 19.56", "C -12.83 1.37 19.90", "C -13.32 2.26 21.04", "C -14.80 2.05 21.38", "C -15.30 2.96 22.50", "C -16.79 2.79 22.81", "C -17.28 3.70 23.93", "H -7.10 0.89 16.73", "H -6.74 -0.52 17.77", "H -9.04 -1.32 17.59", "H -9.42 -0.20 16.27", "H -8.77 0.64 19.17", "H -9.14 1.75 17.83", "H -11.41 0.69 17.57", "H -11.04 -0.45 18.87", "H -11.20 2.61 19.20", "H -10.75 1.47 20.48", "H -13.45 1.54 19.00", "H -12.99 0.31 20.18", "H -12.71 2.07 21.94", "H -13.15 3.32 20.77", "H -14.96 1.00 21.66", "H -15.41 2.23 20.47", "H -15.10 4.02 22.23", "H -14.71 2.77 23.42", "H -16.98 1.73 23.07", "H -17.37 2.98 21.88", "H -17.11 4.76 23.68", "H -18.36 3.57 24.11", "H -16.75 3.49 24.87", "O -3.04 -6.10 14.61", "C -2.14 -5.39 15.20", "O -1.16 -4.76 14.66", "C -2.35 -5.25 16.69", "C -3.58 -4.36 16.93", "C -4.12 -4.42 18.36", "C -5.41 -3.60 18.49", "C -6.10 -3.67 19.85", "C -7.39 -2.86 19.87", "C -8.16 -2.90 21.19", "C -9.44 -2.06 21.15", "C -10.22 -2.03 22.46", "C -11.47 -1.15 22.37", "C -12.24 -1.05 23.69", "H -1.45 -4.84 17.15", "H -2.54 -6.26 17.09", "H -4.38 -4.67 16.24", "H -3.34 -3.31 16.66", "H -4.33 -5.47 18.63", "H -3.36 -4.06 19.08", "H -5.19 -2.54 18.24", "H -6.12 -3.93 17.71", "H -5.42 -3.31 20.65", "H -6.32 -4.73 20.10", "H -7.16 -1.81 19.63", "H -8.05 -3.22 19.05", "H -8.42 -3.95 21.44", "H -7.51 -2.54 22.01", "H -10.10 -2.44 20.34", "H -9.18 -1.03 20.86", "H -9.57 -1.66 23.27", "H -10.51 -3.06 22.75", "H -12.14 -1.55 21.58", "H -11.17 -0.14 22.04", "H -11.61 -0.59 24.48", "H -13.14 -0.42 23.58", "H -12.56 -2.04 24.05", "H -5.70 -2.99 14.65", "H 0.56 -0.79 14.45"]}, "run_times": ["rev-vdW-DF2 relaxation of a molecule in VASP, with the learned potential PET-MAD-S choosing the steps, 2 runs (38 atoms): 547 to 549 s each on 32 vCPUs (AMD EPYC).", "single points of a molecule in VASP, in rev-vdW-DF2, optB88-vdW, BEEF-vdW (38 atoms): 533 s on 32 vCPUs (AMD EPYC).", "single points of a molecule in VASP, in r²SCAN+rVV10 (38 atoms): 637 s on 32 vCPUs (AMD EPYC).", "search over packings with the learned potential PET-MAD-S and D3, 12 runs (70 to 148 atoms): 993 to 1,438 s each on 32 vCPUs (AMD EPYC, Intel Xeon).", "rev-vdW-DF2 relaxation in VASP, with the learned potential PET-MAD-S choosing the steps, 13 runs (72 to 148 atoms): 512 to 3,401 s each on 32 vCPUs (AMD EPYC, Intel Xeon).", "rev-vdW-DF2 relaxation in VASP, with the learned potential PET-MAD-S choosing the steps, 4 runs (48 atoms): 742 to 896 s each on 16 vCPUs (AMD EPYC).", "single points in VASP, in rev-vdW-DF2, optB88-vdW, BEEF-vdW, 4 runs (72 to 148 atoms): 685 to 3,084 s each on 32 vCPUs (AMD EPYC, Intel Xeon).", "single points in VASP, in r²SCAN+rVV10, 5 runs (48 to 148 atoms): 900 to 4,666 s each on 32 vCPUs (AMD EPYC, Intel Xeon).", "single points in VASP, in rev-vdW-DF2, with spin, 3 runs (86 to 148 atoms): 499 to 1,520 s each on 32 vCPUs (AMD EPYC).", "single points in VASP, in rev-vdW-DF2, optB88-vdW, BEEF-vdW (48 atoms): 1,268 s on 16 vCPUs (Intel Xeon).", "search over packings with the learned potential PET-MAD-S and D3, 6 runs (59 to 86 atoms): 271 to 481 s each on 16 vCPUs (AMD EPYC, Intel Xeon)."]}